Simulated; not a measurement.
{"formula": "Zr3Ni7As4", "space_group": "C2/m", "property": "orbital make-up of the electronic states", "method": {"name": "r²SCAN, with Löwdin's projections of the states", "program": "our DFT code", "known_error": "In our tests on 61 crystals, our DFT code and VASP agreed within 0.05 eV on a centre and 1 point on a share nine times in ten, but another choice of orbitals often changes a share by 10 to 60% of itself, and typically moves a centre by 0.1 eV, or by 0.3 for an early metal's d and 0.7 for a metal's p."}, "notes": ["Our DFT code projects the states on free atoms' orbitals, made orthogonal by Löwdin's method, and our own script averages over energy, so counts and shares are approximate.", "A shell's centre is the mean energy of the middle 80% of its filled states, over all its element's atoms, and its marks are the means around their 10% and 90% points. Its count includes its share of the bonds, so a formally empty shell has one too.", "Energies are from the Fermi level, and states are counted down to −12 eV, or −17 for Zr 4d, As 4s and As 4p. A shell may have gaps between its marks, so its centre is a mean and needn't be a level. Weight in a distant band can pull a mark far out, and the centre too.", "Densities of states are of both spins, and are converged to about 5%, except beside narrow peaks and in dips. Those at the Fermi level are averaged over about 0.1 eV, so beside a steep edge they take in its tail.", "The rest of the states lies in shells that aren't named, such as most elements' outer s, or in no orbital, as between the atoms. Most metals' empty p shells aren't projected on, so their neighbours' counts and shares take in part of that weight."], "values": {"filled_shells": {"Zr 4d": {"electrons_per_atom": 3.2, "centre_eV": -3.06, "lower_mark_eV": -7.7, "upper_mark_eV": -0.6}, "Ni 3d": {"electrons_per_atom": 8.9, "centre_eV": -2.21, "lower_mark_eV": -4.0, "upper_mark_eV": -0.9}, "As 4s": {"electrons_per_atom": 1.5, "centre_eV": -12.78, "lower_mark_eV": -13.5, "upper_mark_eV": -9.2}, "As 4p": {"electrons_per_atom": 3.9, "centre_eV": -5.08, "lower_mark_eV": -7.0, "upper_mark_eV": -1.8}}, "states_at_the_fermi_level_per_eV_per_atom": 0.53, "mean_states_per_eV_per_atom_in_ranges_from_the_fermi_level": {"−1.5 to 0 eV": 0.9, "−0.3 to 0 eV": 0.52, "0 to 0.3 eV": 0.51, "0 to 1.5 eV": 0.45}, "shares_at_the_fermi_level_percent": {"Ni 3d": 56, "Zr 4d": 24, "As 4p": 10, "As 4s": 1, "the rest": 8}, "states_at_the_fermi_level_per_eV_per_atom_of_its_element": {"Zr 4d": 0.59, "Ni 3d": 0.59, "As 4s": 0.025, "As 4p": 0.18}}, "structure": {"cell": {"a": 14.323, "b": 3.806, "c": 8.773, "beta": 125.54}, "sites": [["Zr", "2a", 0, 0, 0], ["Zr", "4i", 0.3229, 0, 0.33], ["Ni", "2c", 0, 0, 0.5], ["Ni", "4i", 0.1589, 0, 0.4262], ["Ni", "4i", 0.3131, 0, 0.9788], ["Ni", "4i", 0.4899, 0, 0.6993], ["As", "4i", 0.1111, 0, 0.8282], ["As", "4i", 0.3398, 0, 0.7372]], "relaxed_in": "r²SCAN", "starting_structure": "a guess, made by putting other elements into another crystal's structure, and relaxing or resizing it with learned potentials"}, "ground_state": {"method": "r²SCAN", "program": "our DFT code", "energy_above_hull_meV_per_atom": 0, "magnetic_order": "none"}, "notes_on_the_results": {"notes": ["Within 1.5 eV of the Fermi level the density of states, per eV and atom and averaged over about 0.1 eV, is highest (1.76) at the lower end of that range. Within 1.5 eV of the Fermi level it is lowest (0.23) at +0.55 eV."]}, "run_times": {"this_property": ["Our DFT code, r²SCAN single point with density of states (14 atoms, 10×10×10 k-mesh, 19×19×19 k-mesh for the density of states): 5.3 min on 16 vCPUs (Intel Xeon)."]}}